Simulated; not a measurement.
{"material": "amorphous Al₅₉Sc₂₀Si₁₆Sr₅ oxide", "family": "silicate, aluminate and oxynitride glasses", "design": {"Al": 59, "Mg": 0, "Sr": 5, "La": 0, "Y": 0, "Sc": 20, "Ta": 0, "Ti": 0, "nitrogen": 0}, "nominal_atomic_percent": {"Al": 23.09, "Sc": 7.83, "Si": 6.26, "Sr": 1.96, "O": 60.86}, "method": "One small cell of this glass, which a learned potential quenched from the melt. r²SCAN in the DFT code relaxed the atoms without spin, in a cell whose volume the potential had set, and HSE06 was run on the result. A gap lies between a cell's highest filled and lowest empty levels at Γ, so tail and defect states count. The formation energy is from the elements' crystals and O₂ and N₂ molecules, with no correction. The quench is many orders of magnitude faster than any real melt's, and the glass has no hydrogen or pores, so a deposited film may be denser or lighter. This composition may crystallise or unmix when it is really melted.", "check_against_measurements": "None of these values has been checked against measurements.", "atoms_in_the_cell": {"Al": 18, "O": 47, "Sc": 6, "Si": 5, "Sr": 1}, "shows_crystalline_order": false, "formation_energy_ev_per_atom": -3.218, "r2scan_gap_ev": 4.409, "hse06_gap_ev": 5.552, "relaxation": {"converged": true, "steps": 7, "energy_change_ev": -0.08, "largest_force_left_ev_per_angstrom": 0.046}, "structure_from_the_learned_potential": {"cubic_cell_side_angstrom": 9.838, "positions_angstrom": {"Al": [[1.851, 5.742, 7.243], [2.432, 3.022, 5.423], [0.944, 4.719, 4.178], [4.694, 9.399, 2.852], [8.438, 8.057, 7.221], [7.924, 5.911, 8.908], [5.619, 8.915, 5.735], [3.798, 4.017, 2.99], [0.504, 4.116, 8.788], [3.705, 4.665, 9.593], [0.938, 1.021, 7.748], [3.219, 8.21, 7.798], [8.969, 1.655, 0.145], [7.657, 0.899, 7.325], [6.311, 2.982, 8.646], [6.93, 3.217, 2.299], [0.046, 9.343, 2.433], [3.606, 6.968, 4.756]], "O": [[1.287, 8.321, 1.546], [6.011, 1.84, 7.134], [7.065, 9.134, 6.75], [0.698, 5.043, 2.391], [6.083, 2.795, 0.775], [1.799, 7.222, 8.324], [9.683, 3.342, 4.63], [9.096, 8.007, 3.332], [5.383, 8.187, 1.667], [7.433, 6.457, 7.133], [4.987, 4.373, 8.422], [3.636, 3.545, 1.199], [9.144, 5.762, 4.684], [8.832, 7.49, 8.872], [1.842, 1.812, 6.528], [9.382, 0.145, 0.872], [8.965, 2.881, 1.409], [2.216, 4.58, 8.692], [6.543, 6.376, 0.15], [1.547, 6.769, 4.226], [2.323, 3.413, 3.702], [9.319, 0.024, 7.799], [3.892, 6.18, 0.718], [4.295, 0.985, 1.922], [7.768, 4.792, 2.28], [5.409, 3.411, 3.232], [0.094, 5.117, 7.419], [1.901, 4.659, 5.782], [7.569, 1.615, 8.957], [3.467, 8.303, 3.522], [5.41, 7.213, 5.223], [9.674, 7.977, 5.983], [3.37, 6.638, 6.546], [0.416, 2.348, 8.886], [8.3, 1.763, 5.895], [4.138, 9.277, 6.63], [7.592, 4.196, 8.247], [5.653, 0.065, 4.278], [9.357, 5.086, 0.111], [4.651, 7.91, 8.824], [4.089, 2.596, 5.668], [7.565, 2.142, 3.539], [3.776, 5.709, 3.47], [4.282, 1.847, 9.174], [6.471, 4.37, 5.633], [0.016, 0.767, 3.677], [2.174, 9.735, 8.365]], "Sc": [[0.612, 8.512, 9.398], [2.467, 6.932, 2.278], [5.984, 2.446, 5.051], [8.399, 4.534, 6.235], [5.574, 5.689, 6.832], [3.909, 1.328, 7.288]], "Si": [[8.959, 1.901, 4.378], [5.175, 7.224, 0.343], [4.54, 2.149, 0.879], [9.828, 7.243, 4.584], [9.228, 4.486, 1.627]], "Sr": [[6.844, 6.728, 3.237]]}}, "structure_relaxed_by_dft": {"cubic_cell_side_angstrom": 9.838, "positions_angstrom": {"Al": [[1.837, 5.767, 7.256], [2.436, 3.034, 5.432], [0.938, 4.701, 4.166], [4.708, 9.404, 2.846], [8.464, 8.07, 7.21], [7.953, 5.9, 8.881], [5.61, 8.907, 5.743], [3.789, 4.011, 2.998], [0.515, 4.109, 8.802], [3.722, 4.667, 9.589], [0.935, 1.024, 7.749], [3.213, 8.229, 7.805], [8.944, 1.642, 0.15], [7.637, 0.886, 7.326], [6.299, 2.972, 8.636], [6.917, 3.218, 2.313], [0.039, 9.355, 2.442], [3.596, 6.958, 4.767]], "O": [[1.285, 8.326, 1.568], [6.002, 1.832, 7.112], [7.068, 9.119, 6.741], [0.666, 4.993, 2.394], [6.086, 2.803, 0.784], [1.811, 7.225, 8.373], [9.674, 3.331, 4.658], [9.084, 8.016, 3.347], [5.38, 8.189, 1.651], [7.469, 6.45, 7.103], [4.998, 4.399, 8.407], [3.648, 3.547, 1.203], [9.167, 5.753, 4.686], [8.847, 7.494, 8.861], [1.855, 1.845, 6.56], [9.366, 0.134, 0.88], [8.888, 2.866, 1.416], [2.222, 4.58, 8.697], [6.565, 6.388, 0.122], [1.551, 6.778, 4.181], [2.316, 3.399, 3.71], [9.314, 0.024, 7.787], [3.912, 6.188, 0.709], [4.302, 0.989, 1.919], [7.752, 4.801, 2.307], [5.397, 3.403, 3.252], [0.094, 5.135, 7.455], [1.889, 4.673, 5.781], [7.549, 1.602, 8.953], [3.479, 8.305, 3.524], [5.403, 7.2, 5.242], [9.722, 7.951, 5.982], [3.322, 6.67, 6.54], [0.394, 2.341, 8.904], [8.264, 1.752, 5.888], [4.121, 9.297, 6.614], [7.588, 4.186, 8.224], [5.668, 0.03, 4.268], [9.34, 5.062, 0.123], [4.663, 7.909, 8.801], [4.091, 2.586, 5.66], [7.546, 2.146, 3.557], [3.788, 5.707, 3.471], [4.307, 1.879, 9.159], [6.491, 4.366, 5.624], [0.004, 0.77, 3.692], [2.169, 9.745, 8.372]], "Sc": [[0.617, 8.516, 9.412], [2.534, 6.984, 2.257], [5.994, 2.431, 5.06], [8.424, 4.526, 6.228], [5.624, 5.678, 6.809], [3.885, 1.336, 7.278]], "Si": [[8.943, 1.902, 4.387], [5.199, 7.233, 0.316], [4.549, 2.152, 0.873], [0.003, 7.237, 4.572], [9.191, 4.462, 1.631]], "Sr": [[6.839, 6.752, 3.232]]}}, "run_times": ["a learned potential's quench at 7 K/ps in LAMMPS, 4 melts to a run, 4 runs (401 atoms): 3,171 to 3,285 s each on 4 vCPUs (AMD EPYC).", "a learned potential's quench of 6 small cells in LAMMPS (79 atoms): 360 s on 4 vCPUs (AMD EPYC).", "r²SCAN relaxation, 6 runs (77 to 82 atoms): 17 to 77 s each on 16 vCPUs (AMD EPYC).", "r²SCAN single point, 6 runs (77 to 82 atoms): 6 to 11 s each on 16 vCPUs (AMD EPYC).", "HSE06 single point, 6 runs (77 to 82 atoms): 15 to 24 s each on 16 vCPUs (AMD EPYC, Intel Xeon)."]}